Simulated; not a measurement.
{"reaction": "Ga(C2H5)3 + SiH3N(CH3)2 → Ga(N(CH3)2)(C2H5)2 + SiH3CH2CH3", "what": "Exchange of ligands in the gas: C2H5 on Ga changes places with N(CH3)2 on the Si of SiH3N(CH3)2.", "about": "One reaction of two uncharged molecules in the gas. The first is a precursor for atomic layer or chemical vapour deposition, a fragment of one or the product of its earlier exchanges, and the other a co-reactant, etchant, by-product or radical that it may meet. Such reactions run where doses overlap, and are only analogues of those on a surface. The reaction was listed by rule, so the same pair may react faster in another way, and its molecules may never have been made. Each is taken as a monomer, though some, such as BH3 and many of Al's, dimerise. Formulas show which atoms are joined, and no multiple bonds.", "method": {"program": "PySCF 2.15.1, in Gaussian basis sets with density fitting. Elements beyond Kr have scalar-relativistic core potentials, and lighter ones no relativity.", "search": "The learned potential OrbMol-v2 searched each molecule's shapes, conformers and spins. It sought the path from random guesses with the bonds half made, and by drawing the free molecules together, and followed each saddle down on both sides. Isomers of one complex are taken to interconvert freely.", "structures": "The lowest few forms of each molecule and the lowest path's saddles were relaxed in ωB97X-D3(BJ), in def2-TZVP with def2-SVP on C and H. So were that path's intermediates, and the reactants' complex and the deepest one where the potential binds them by over 34 kJ/mol, in one whole spin. That functional also gave the harmonic vibrations (by finite differences), the dipoles, the Mayer bond orders and the Hirshfeld charges, whose free atoms are spherical, spin-restricted Hartree–Fock ones.", "energies": "Single points on those structures in def2-TZVPD, with no counterpoise correction. ωB97M-V is the main method, and each molecule has the spin that is lowest in it. Open shells are unrestricted, and so is a singlet saddle, pair's complex or molecule with a partly filled d shell, where ωB97X-D3(BJ) finds that lower. Those states were tested for stability only in that functional, from which the others start. The d⁰ molecules of Cr, Ru and Os were tested too, unless a doubt says otherwise, but are taken as open shells only where all four functionals prefer that by 8 kJ/mol or more, since exact exchange favours it. Other singlet molecules are restricted and untested. r²SCAN has no exact exchange, and usually puts barriers too low. Spin–orbit coupling is left out, but for the levels of free O, OH and halogen atoms, which are from separate first-order PBE0 runs in our DFT code.", "CCSD(T)": "On restricted Hartree–Fock orbitals with a frozen core, in def2-TZVPP, plus MP2's change on going to def2-QZVPP. It isn't extrapolated to a complete basis. Transition metals' outer s and p shells, and the d shells of Ga to Br and In to I, are correlated in these valence bases with no counterpoise correction, which overbinds their saddles and complexes (by up to 26 kJ/mol, or 39%, in a few tests in MP2).", "thermal_terms": "Ideal gases at 1 bar, of rigid rotors with unscaled harmonic vibrations, each in one conformer. The entropy of modes under about 100 cm⁻¹ is damped by Grimme's formula. All the methods share these terms.", "rates": "Transition-state theory from the free reactants over each saddle, with Eckart's tunnelling. That is in series with their meeting, as hard spheres 5 Å across, and with the products' parting, by detailed balance with such a meeting (or for a single product, with its falling apart at kT/h). They're forward rates, in the limit of high pressure, with any complex in a steady state. An error of 10 kJ/mol changes one eightfold at 300 °C. The shared entropies' error can be tenfold too, and isn't in the spread."}, "known_errors": ["Against measurements on small molecules, ωB97M-V missed three of our five marks. Its reaction enthalpies are off by 7 kJ/mol on average (8%) in 27 cases with no transition metal, which passed, and by 20 (24%) in 14 with one, which missed. Its 16 rates of abstraction are off threefold on average, which passed. Its 12 other rates are off twentyfold, and their changes between like cases by 106%, which missed. The worst are its only two of transition metals: Ti(NMe2)4 with NH3 is ten million times too slow, for no known reason, and Fe(CO)4 with H2, which changes spin, 20,000 times too fast. Its 20 activation energies are off by 7 kJ/mol (42%), which missed. In that order CCSD(T), which lacks that Ti case, is off by 6%, 16%, elevenfold, eightfold and 21%. Four more cases have no calculated rate. Nearly all the rates are of silanes and germanes, and none is of Mo, W, Ru, Rh or Ir, nor of an exchange between centres, a silylation, an addition to an oxo or a transfer of O.", "In 47 random cases with a rate, most of them small, a separate search from other random starts gave one over ten times higher in 1 (2%), by 300,000 times, and over ten times lower in 2.", "DFT refines only the potential's lowest saddle for a stage, unless that fails. "], "molecules": {"Ga(C2H5)3": {"spin": "singlet", "reacting_bonds": ["Ga–C 1.98 Å, order 1.01"], "charges_e": ["Ga +0.50"], "dipole_D": 0.0, "symmetry_number": 3}, "SiH3N(CH3)2": {"spin": "singlet", "reacting_bonds": ["Si–N 1.72 Å, order 1.11"], "charges_e": ["Si +0.34"], "dipole_D": 1.06, "symmetry_number": 1}, "Ga(N(CH3)2)(C2H5)2": {"spin": "singlet", "reacting_bonds": ["Ga–N 1.83 Å, order 1.13"], "charges_e": ["Ga +0.49"], "dipole_D": 0.09, "symmetry_number": 1}, "SiH3CH2CH3": {"spin": "singlet", "reacting_bonds": ["Si–C 1.87 Å, order 1.06"], "charges_e": ["Si +0.30"], "dipole_D": 0.87, "symmetry_number": 1}}, "reaction_enthalpy_at_298_K_kJ_mol": {"ωB97M-V": -17.2, "PW6B95-D3(BJ)": -19.3, "PBE0-D3(BJ)": -19.8, "r²SCAN-D4": -23.0, "CCSD(T)": -21.6, "range": "5.8 kJ/mol, 29% of their mean size", "signs": "agree"}, "of_which_zero_point_kJ_mol": 2.8, "reaction_entropy_at_298_K_J_mol_K": -2.8, "ωB97M-V_reaction_free_energy_at_1_bar_kJ_mol": {"100 °C": -16.5, "200 °C": -16.8, "300 °C": -17.2, "400 °C": -17.6}, "paths": [{"whole_spin": "singlet", "tries": 208, "path": "The lowest found. A lower one may exist.", "stages": [{"saddle_between": "the reactants' complex and the products' complex, by descents on the potential, whose saddle is like this one", "imaginary_mode_cm-1": "264i", "enthalpy_over_the_free_reactants_at_298_K_kJ_mol": {"ωB97M-V": 48.0, "PW6B95-D3(BJ)": 44.6, "PBE0-D3(BJ)": 44.1, "r²SCAN-D4": 43.2, "range": "4.8 kJ/mol, 11% of their mean size", "signs": "agree"}, "of_which_zero_point_kJ_mol": 12.9, "entropy_at_298_K_J_mol_K": -223.6, "parting": ["Ga–C 2.20 Å, order 0.48", "Si–N 1.94 Å, order 0.62"], "forming": ["Ga–N 2.00 Å, order 0.58", "Si–C 2.23 Å, order 0.57"], "other_bonds_between_the_two": ["Ga–Si 2.69 Å, order 0.16"], "charge_on_the_first_reactants_atoms_e": 0.05, "structure_Å": "Ga 0.00 0.00 0.00; C -0.04 -1.01 -1.96; H 1.05 -0.97 -1.81; H -0.11 -0.82 -3.04; C -0.56 -2.42 -1.65; H -0.13 -3.18 -2.33; H -0.31 -2.73 -0.62; H -1.65 -2.47 -1.75; C -1.61 -0.48 1.06; H -2.40 -0.86 0.39; H -2.02 0.45 1.50; C -1.31 -1.50 2.16; H -2.20 -1.71 2.78; H -0.52 -1.14 2.85; H -0.96 -2.46 1.75; C 1.85 -0.20 0.67; H 1.92 0.32 1.64; H 2.54 0.34 -0.01; C 2.29 -1.66 0.82; H 3.33 -1.75 1.19; H 1.64 -2.21 1.52; H 2.25 -2.20 -0.14; C -0.92 2.81 -0.37; H -1.77 2.49 0.24; H -0.17 3.29 0.28; H -1.29 3.56 -1.10; N -0.34 1.66 -1.06; C 0.83 2.07 -1.84; H 0.55 2.83 -2.59; H 1.26 1.22 -2.38; H 1.61 2.50 -1.19; Si -1.58 0.59 -2.10; H -2.38 -0.61 -2.51; H -2.70 1.26 -1.35; H -1.32 1.27 -3.40"}], "lowest_complexes_found": [{"what": "the reactants' complex", "enthalpy_over_the_free_reactants_at_298_K_kJ_mol": {"ωB97M-V": -68.8, "PW6B95-D3(BJ)": -61.7, "PBE0-D3(BJ)": -62.2, "r²SCAN-D4": -65.2, "range": "7.1 kJ/mol, 11% of their mean size", "signs": "agree"}, "entropy_at_298_K_J_mol_K": -201.2, "parting": ["Ga–C 2.00 Å, order 1.01", "Si–N 1.77 Å, order 0.92"], "forming": ["Ga–N 2.19 Å, order 0.33", "Si–C 3.40 Å, order 0.03"], "charge_on_the_first_reactants_atoms_e": -0.25}]}], "rates": {"°C": [100, 200, 300, 400], "log10_rate_constant_cm3_per_molecule_and_s": {"ωB97M-V": [-24.7, -23.0, -21.9, -21.0], "PW6B95-D3(BJ)": [-24.2, -22.6, -21.6, -20.8], "PBE0-D3(BJ)": [-24.2, -22.6, -21.5, -20.7], "r²SCAN-D4": [-24.0, -22.5, -21.4, -20.7], "range": [0.7, 0.5, 0.5, 0.3]}, "ωB97M-V_log10_chance_per_collision": [-15.2, -13.6, -12.5, -11.6], "ωB97M-V_limited_at_300_°C_by": "a saddle", "ωB97M-V_tunnelling_factor_at_the_highest_saddle": [1.0, 1.0, 1.0, 1.0]}, "run_times": ["search over shapes, conformers and spins, with the learned potential OrbMol-v2, 4 runs (11 to 24 atoms): 15 to 131 s each on 4 vCPUs (AMD EPYC, Intel Xeon).", "ωB97X-D3(BJ) relaxations and vibrations, and single points in four functionals, in PySCF, 2 runs (22 to 24 atoms): 920 to 1,878 s each on 8 vCPUs (AMD EPYC).", "ωB97X-D3(BJ) relaxations and vibrations, and single points in four functionals, in PySCF, 2 runs (11 to 13 atoms): 109 to 245 s each on 4 vCPUs (AMD EPYC).", "search for a reaction's path, with the learned potential OrbMol-v2, 2 runs (35 atoms): 2,482 to 2,707 s each on 16 vCPUs (AMD EPYC, Intel Xeon).", "ωB97X-D3(BJ) saddle search and vibrations, and single points in four functionals, in PySCF (35 atoms): 6,334 s on 16 vCPUs (Intel Xeon).", "ωB97X-D3(BJ) relaxation of a complex, its vibrations, and single points in four functionals, in PySCF (35 atoms): 4,106 s on 16 vCPUs (AMD EPYC).", "CCSD(T) in a triple-zeta basis, and MP2 in that and a quadruple-zeta one, in PySCF, 2 runs (22 to 24 atoms): 4,328 to 7,140 s each on 32 vCPUs (AMD EPYC).", "CCSD(T) in a triple-zeta basis, and MP2 in that and a quadruple-zeta one, in PySCF, 2 runs (11 to 13 atoms): 120 to 349 s each on 8 vCPUs (AMD EPYC)."]}